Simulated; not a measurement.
{"material": "amorphous Si₈₀Mg₂₀ oxide", "family": "silicate, aluminate and oxynitride glasses", "design": {"Al": 0, "Mg": 20, "Sr": 0, "La": 0, "Y": 0, "Sc": 0, "Ta": 0, "Ti": 0, "nitrogen": 0}, "nominal_atomic_percent": {"Si": 28.57, "Mg": 7.14, "O": 64.29}, "method": "One small cell of this glass, which a learned potential quenched from the melt. r²SCAN in the DFT code relaxed the atoms without spin, in a cell whose volume the potential had set, and HSE06 was run on the result. A gap lies between a cell's highest filled and lowest empty levels at Γ, so tail and defect states count. The formation energy is from the elements' crystals and O₂ and N₂ molecules, with no correction. The quench is many orders of magnitude faster than any real melt's, and the glass has no hydrogen or pores, so a deposited film may be denser or lighter. This composition may crystallise or unmix when it is really melted.", "check_against_measurements": "None of these values has been checked against measurements.", "atoms_in_the_cell": {"Mg": 6, "O": 52, "Si": 23}, "shows_crystalline_order": false, "formation_energy_ev_per_atom": -2.881, "r2scan_gap_ev": 4.681, "hse06_gap_ev": 5.776, "relaxation": {"converged": true, "steps": 6, "energy_change_ev": -0.07, "largest_force_left_ev_per_angstrom": 0.01}, "structure_from_the_learned_potential": {"cubic_cell_side_angstrom": 10.544, "positions_angstrom": {"Mg": [[4.918, 10.483, 8.894], [5.25, 5.883, 0.281], [1.062, 2.451, 2.59], [6.72, 7.73, 8.411], [1.993, 8.892, 7.828], [9.046, 3.58, 1.859]], "O": [[2.444, 5.083, 1.648], [8.237, 7.319, 5.145], [7.279, 5.337, 3.729], [7.854, 10.531, 1.252], [2.174, 0.823, 1.631], [8.656, 5.309, 0.755], [6.798, 6.063, 9.56], [3.329, 9.242, 9.156], [0.191, 4.236, 2.669], [2.34, 8.815, 1.17], [6.471, 1.291, 9.806], [5.466, 3.54, 4.305], [0.942, 2.79, 6.595], [0.217, 6.653, 1.715], [4.557, 7.592, 0.318], [1.87, 8.106, 5.876], [7.986, 9.814, 6.575], [2.687, 3.835, 8.293], [4.389, 10.328, 0.603], [10.062, 8.897, 5.322], [4.625, 9.381, 5.105], [4.108, 1.276, 4.569], [0.771, 1.595, 4.191], [9.064, 0.342, 9.821], [5.3, 3.205, 8.528], [4.755, 0.536, 7.123], [7.783, 3.593, 9.424], [5.148, 4.847, 2.109], [0.679, 7.789, 8.583], [4.261, 2.407, 1.524], [8.766, 7.782, 7.674], [1.181, 0.059, 6.204], [3.885, 6.765, 5.144], [9.96, 1.912, 1.396], [1.521, 9.502, 3.598], [6.015, 7.61, 3.948], [1.568, 6.31, 3.89], [9.193, 7.702, 10.389], [6.645, 9.401, 9.418], [7.422, 1.862, 7.467], [3.393, 1.768, 9.789], [6.587, 0.818, 5.206], [10.5, 9.922, 1.502], [3.052, 3.415, 3.258], [4.014, 4.297, 10.528], [3.412, 3.442, 5.857], [8.262, 7.363, 2.411], [9.325, 1.369, 5.873], [7.268, 3.187, 2.289], [5.846, 7.637, 6.722], [1.829, 5.422, 6.343], [9.411, 5.646, 8.862]], "Si": [[7.452, 6.931, 3.784], [9.796, 7.26, 8.889], [1.04, 9.347, 5.128], [7.834, 0.864, 6.249], [2.305, 6.58, 5.298], [3.84, 3.287, 9.257], [2.16, 3.864, 6.757], [8.753, 8.456, 6.158], [7.468, 10.542, 10.186], [9.238, 6.829, 1.229], [8.12, 5.144, 9.712], [4.008, 2.878, 4.486], [1.482, 9.868, 2.013], [3.642, 8.848, 0.172], [5.026, 0.348, 5.571], [6.342, 4.157, 3.099], [3.575, 1.178, 0.783], [0.402, 1.517, 5.706], [5.124, 7.843, 5.321], [3.73, 4.01, 1.746], [6.753, 2.522, 8.76], [9.427, 0.47, 0.921], [1.132, 5.542, 2.509]]}}, "structure_relaxed_by_dft": {"cubic_cell_side_angstrom": 10.544, "positions_angstrom": {"Mg": [[4.917, 10.476, 8.889], [5.244, 5.895, 0.287], [1.054, 2.45, 2.596], [6.708, 7.709, 8.401], [2.003, 8.826, 7.848], [9.033, 3.576, 1.882]], "O": [[2.431, 5.089, 1.612], [8.242, 7.317, 5.146], [7.301, 5.339, 3.684], [7.844, 10.536, 1.256], [2.155, 0.837, 1.638], [8.668, 5.291, 0.751], [6.788, 6.042, 9.565], [3.33, 9.223, 9.161], [0.195, 4.228, 2.676], [2.312, 8.817, 1.16], [6.468, 1.269, 9.81], [5.485, 3.539, 4.293], [0.957, 2.81, 6.601], [0.221, 6.642, 1.716], [4.555, 7.608, 0.336], [1.885, 8.115, 5.869], [7.959, 9.814, 6.558], [2.702, 3.845, 8.295], [4.359, 10.333, 0.609], [10.069, 8.901, 5.367], [4.637, 9.403, 5.092], [4.101, 1.296, 4.582], [0.767, 1.614, 4.199], [9.06, 0.336, 9.829], [5.305, 3.183, 8.533], [4.762, 0.525, 7.121], [7.78, 3.567, 9.456], [5.135, 4.878, 2.114], [0.687, 7.706, 8.558], [4.242, 2.42, 1.541], [8.74, 7.785, 7.686], [1.208, 0.073, 6.196], [3.906, 6.777, 5.139], [9.943, 1.917, 1.4], [1.489, 9.505, 3.6], [6.034, 7.624, 3.942], [1.589, 6.282, 3.884], [9.208, 7.663, 10.367], [6.646, 9.378, 9.424], [7.441, 1.847, 7.485], [3.385, 1.776, 9.804], [6.594, 0.867, 5.212], [10.483, 9.93, 1.491], [3.05, 3.462, 3.27], [4.027, 4.299, 10.522], [3.429, 3.452, 5.86], [8.278, 7.364, 2.401], [9.342, 1.364, 5.883], [7.237, 3.192, 2.242], [5.828, 7.666, 6.722], [1.854, 5.441, 6.353], [9.382, 5.618, 8.828]], "Si": [[7.47, 6.936, 3.776], [9.785, 7.22, 8.859], [1.04, 9.356, 5.142], [7.842, 0.87, 6.248], [2.326, 6.582, 5.285], [3.853, 3.28, 9.262], [2.182, 3.88, 6.757], [8.74, 8.46, 6.169], [7.466, 10.521, 10.188], [9.244, 6.814, 1.218], [8.109, 5.125, 9.714], [4.018, 2.898, 4.477], [1.459, 9.875, 2.014], [3.626, 8.849, 0.184], [5.037, 0.373, 5.567], [6.343, 4.163, 3.078], [3.566, 1.188, 0.802], [0.416, 1.535, 5.713], [5.139, 7.87, 5.307], [3.725, 4.035, 1.751], [6.759, 2.5, 8.774], [9.408, 0.481, 0.929], [1.13, 5.528, 2.506]]}}, "run_times": ["a learned potential's quench at 7 K/ps in LAMMPS, 4 melts to a run, 4 runs (398 to 400 atoms): 3,841 to 3,998 s each on 4 vCPUs (AMD EPYC).", "a learned potential's quench of 6 small cells in LAMMPS (81 atoms): 230 s on 4 vCPUs (AMD EPYC).", "r²SCAN relaxation, 6 runs (79 to 81 atoms): 20 to 67 s each on 16 vCPUs (AMD EPYC, Intel Xeon).", "r²SCAN single point, 6 runs (79 to 81 atoms): 5 to 24 s each on 16 vCPUs (AMD EPYC, Intel Xeon).", "HSE06 single point, 6 runs (79 to 81 atoms): 13 to 41 s each on 16 vCPUs (AMD EPYC, Intel Xeon)."]}